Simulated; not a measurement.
{"title": "Ordered monolayers of R–OH (R = octyl) on bare monoclinic ZrO₂(001)", "method": "Plane-wave PAW DFT in VASP 6.6.1, at 0 K with no vibrations. rev-vdW-DF2 relaxed the structures, and r²SCAN+rVV10, optB88-vdW and BEEF-vdW are single points on those. The three vdW-DFs use VASP's recommended PAW datasets at 500 eV, and r²SCAN+rVV10 harder ones at 600 eV. The single points have real-space projectors, a dipole correction and on a metal a finer mesh of k-points than the relaxations. Smearing is Gaussian, of 0.15 eV on a metal and otherwise 0.03, and energies are extrapolated to none. At each density, rigid molecules with extended chains were packed from random starts, the learned potential PET-MAD-S with D3 relaxed and varied the best of those, and DFT relaxed the lowest few. The free molecule is the lowest of up to four conformers, with its chain extended. A second search on the potential began from the lowest arrangements of the heads and their protons that it had found with ethyl tails.", "known_errors": "This kind of calculation missed our marks against measured monolayers, each of which was compared at its measured density, or else at the one with the lowest energy per molecule. For 33 layers the change of work function was off by 0.5 to 0.6 eV (69 to 87%, by the functional), mostly too negative, which is about as poor as guessing one value. Only 8 of those were measured from a clean face, and there rev-vdW-DF2 was off by 0.4 eV (56%). The tilts of 22 were off by 23° (109%), mostly too large. The thicknesses of 13 were off by 18%, and the densities of 18 by 19%, both mostly too small. The energies are unchecked. A second, harder search of 55 random layers found a packing over 0.1 eV lower for 3 of them, by up to 0.3 eV (16%). It moved their changes of work function, which depend strongly on the packing, by about 0.14 eV (12%) on average, and by up to 1.6 eV. Finer k-points moved 16 layers' energies by at most 0.02 eV (0.3% on average). The layer is a perfect crystal with at most three molecules in its cell, on a flat face. So small a cell can space the heads unevenly, which overstates a layer's crowding. A real layer has disordered chains, domains and pinholes, and may rebuild the face, as thiolates do on Cu, Ag and Au by binding adatoms. The search started from the stated form of the head, with acidic protons free to move, so another form may be lower. No barrier to forming the layer, or to its falling apart, was calculated. The energies leave out the entropy that a gas loses on binding, and any solvent, so they don't by themselves say which density forms. ", "face": {"name": "bare monoclinic ZrO₂(001)", "made": "The slab was cut from the bulk crystal, with 4 trilayers, of which the lowest is held. Its back is bare and relaxed. It keeps the lattice constants of r²SCAN+rVV10, and was relaxed again in each layer's own cell.", "reference": "In some cells the clean face takes another form, which in rev-vdW-DF2 lowers its energy by 0.14 eV per nm², and changes its work function by +0.34 eV. The energies and changes of work function all count from that form, whose gain per area and vacuum level are from runs in one such cell."}, "molecule": {"formula": "C₈H₁₈O", "smiles": "OCCCCCCCC", "R": "octyl"}, "equation": "R–OH → RO* + H*", "notation": "* marks what is on the face, and a negative energy is downhill from the clean face and the gas. The H* is on one of the face's anions. A tilt is from the face's normal, and the thickness runs from the clean face's highest atom to each molecule's highest, both other than H, and is averaged over the cell's molecules. The change of work function is that of the vacuum level over the face, against that under the slab. It leaves out band bending.", "layers": [{"molecules_per_nm²": 3.73, "area_per_molecule_Å²": 26.8, "molecules_in_the_cell": 1, "k_points": "3×3", "energy_of_the_equation_per_molecule_eV": {"rev-vdW-DF2": -2.48, "r²SCAN+rVV10": -2.68, "optB88-vdW": -2.83, "BEEF-vdW": -1.87}, "energy_per_area_in_rev-vdW-DF2_eV_per_nm²": -9.3, "change_of_work_function_eV": {"rev-vdW-DF2": -1.51, "r²SCAN+rVV10": -1.5, "optB88-vdW": -1.51, "BEEF-vdW": -1.46}, "tilt_of_each_tail_degrees": [50], "thickness_Å": 7.5, "gauche_bonds_within_the_cell's_tails": 0, "each_molecule's_bonds_to_the_face_Å": ["O–Zr 2.16, O–Zr 2.20"], "packings_relaxed_with_the_potential": 194, "DFT's_other_packings_above_it_eV_per_molecule": [0.06, 0.14]}, {"molecules_per_nm²": 2.48, "area_per_molecule_Å²": 40.2, "molecules_in_the_cell": 2, "k_points": "2×3", "energy_of_the_equation_per_molecule_eV": {"rev-vdW-DF2": -2.48, "r²SCAN+rVV10": -2.65, "optB88-vdW": -2.82, "BEEF-vdW": -1.98}, "energy_per_area_in_rev-vdW-DF2_eV_per_nm²": -6.2, "change_of_work_function_eV": {"rev-vdW-DF2": -1.31, "r²SCAN+rVV10": -1.31, "optB88-vdW": -1.31, "BEEF-vdW": -1.27}, "tilt_of_each_tail_degrees": [72, 57], "thickness_Å": 5.5, "gauche_bonds_within_the_cell's_tails": 0, "each_molecule's_bonds_to_the_face_Å": ["O–Zr 2.18, O–Zr 2.19", "O–Zr 2.12, O–Zr 2.18"], "packings_relaxed_with_the_potential": 387, "DFT's_other_packings_above_it_eV_per_molecule": [0.01, 0.12, 0.26]}], "between_the_densities": {"molecules_per_nm²_with_the_lowest_energy_per_molecule": {"rev-vdW-DF2": 3.73, "r²SCAN+rVV10": 3.73, "optB88-vdW": 3.73, "BEEF-vdW": 2.48}, "one_density_is_within_0.05_eV_of_the_lowest_in_every_method": true, "energy_of_each_added_molecule_eV": {"from 2.48 to 3.73 per nm²": {"rev-vdW-DF2": -2.5, "r²SCAN+rVV10": -2.7, "optB88-vdW": -2.9, "BEEF-vdW": -1.6}}, "note": "An added molecule's energy is a small difference between two layers, which magnifies their errors several times."}, "structure_of_one_layer": {"molecules_per_nm²": 3.73, "cell_Å": [[5.128, 0.0, 0.0], [0.0, 5.232, 0.0], [0.0, 0.0, 42.0]], "atoms_Å": ["O 4.07 3.73 1.00 held", "O 1.31 1.07 1.24 held", "Zr 2.83 5.00 1.90 held", "Zr 0.12 2.43 2.08 held", "O 1.55 3.73 2.69 held", "O 3.70 1.30 2.99 held", "O 3.98 3.99 3.59", "O 0.92 1.59 4.02", "Zr 2.53 2.81 4.50", "Zr 4.82 0.20 4.84", "O 1.28 4.18 5.33", "O 3.24 1.27 5.77", "O 3.68 3.84 6.18", "O 0.47 0.95 6.77", "Zr 2.14 4.98 7.13", "Zr 4.42 2.42 7.56", "O 0.91 3.59 8.00", "O 2.84 1.31 8.45", "O 3.26 3.98 8.77", "O 0.02 1.75 9.59", "Zr 1.79 2.77 9.90", "Zr 3.89 0.18 10.11", "O 0.62 4.46 10.71", "O 2.47 1.22 11.03", "O 3.13 3.80 11.31", "C 3.61 3.39 12.60", "C 2.52 3.34 13.65", "C 1.98 4.70 14.09", "C 1.02 4.60 15.28", "C 0.45 5.95 15.71", "C -0.51 5.85 16.90", "C -1.02 7.20 17.39", "C -2.00 7.09 18.56", "H 4.08 2.39 12.50", "H 4.40 4.10 12.91", "H 2.95 2.82 14.53", "H 1.70 2.69 13.29", "H 1.48 5.20 13.24", "H 2.83 5.36 14.36", "H 0.20 3.91 15.03", "H 1.55 4.14 16.14", "H 1.28 6.64 15.96", "H -0.08 6.42 14.86", "H -1.36 5.20 16.64", "H 0.01 5.33 17.74", "H -0.16 7.83 17.68", "H -1.51 7.73 16.55", "H -2.88 6.48 18.28", "H -1.53 6.61 19.43", "H -2.36 8.08 18.88", "H 1.28 5.15 11.01"]}, "run_times": ["rev-vdW-DF2 relaxation of a molecule in VASP, with the learned potential PET-MAD-S choosing the steps, 2 runs (27 atoms): 233 to 370 s each on 32 vCPUs (AMD EPYC).", "single points of a molecule in VASP, in rev-vdW-DF2, optB88-vdW, BEEF-vdW (27 atoms): 374 s on 32 vCPUs (AMD EPYC).", "single points of a molecule in VASP, in r²SCAN+rVV10 (27 atoms): 314 s on 32 vCPUs (Intel Xeon).", "search over packings with the learned potential PET-MAD-S and D3, 6 runs (33 to 51 atoms): 126 to 373 s each on 16 vCPUs (AMD EPYC, Intel Xeon).", "rev-vdW-DF2 relaxation in VASP, with the learned potential PET-MAD-S choosing the steps, 9 runs (51 to 126 atoms): 209 to 1,560 s each on 32 vCPUs (AMD EPYC, Intel Xeon).", "rev-vdW-DF2 relaxation in VASP, with the learned potential PET-MAD-S choosing the steps, 2 runs (24 atoms): 339 to 427 s each on 16 vCPUs (AMD EPYC, Intel Xeon).", "single points in VASP, in rev-vdW-DF2, optB88-vdW, BEEF-vdW, 3 runs (51 to 126 atoms): 208 to 1,743 s each on 32 vCPUs (AMD EPYC, Intel Xeon).", "single points in VASP, in r²SCAN+rVV10, 4 runs (24 to 126 atoms): 274 to 2,900 s each on 32 vCPUs (AMD EPYC, Intel Xeon).", "single points in VASP, in rev-vdW-DF2, with spin, 2 runs (51 to 126 atoms): 178 to 778 s each on 32 vCPUs (AMD EPYC, Intel Xeon).", "single points in VASP, in rev-vdW-DF2, optB88-vdW, BEEF-vdW (24 atoms): 311 s on 16 vCPUs (AMD EPYC).", "search over packings with the learned potential PET-MAD-S and D3, 6 runs (90 to 126 atoms): 559 to 1,037 s each on 32 vCPUs (AMD EPYC, Intel Xeon)."]}